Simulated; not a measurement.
{"material": "P6₃mc ZnS(10-10) [4H polytype] on Cmc2₁ K₂Se₃(110)", "family": "junctions of semiconductors and insulators", "design": {"substrate": "K2Se3", "film": "ZnS P6_3mc", "fit": 1}, "method": "One abrupt interface between two stoichiometric slabs in vacuum, at 0 K, with the film strained to the substrate. Indices are on the axes of each space group's standard setting. Each crystal was relaxed beforehand in r²SCAN+rVV10 in VASP. The learned potential PET-MAD ranked its faces and endings, and with D3 chose the arrangement, and but for magnetic metals and some other magnets set the film's thinning and inner displacements and each slab's far face, which DFT holds as they are. r²SCAN+rVV10 in our DFT code (PAW, 480 eV, dipole correction) relaxed up to 6 Å on each side of the interface, and the same atoms of each slab alone, for up to three pairs of endings. The values are those of the pair with the highest work of separation less the cost of its two cuts, which is the potential's less what the bare slabs gain in DFT. Band edges are those of the unstrained bulk crystals in HSE06, plus any spin–orbit shift from r²SCAN in VASP, lined up by the atoms' potentials in each slab's middle, and followed to the interface along any field there.", "check_against_measurements": {"summary": "The valence offsets were compared with published measurements on 103 pairs, whatever face was measured, and the conduction offsets on 40, many of them derived from measured gaps. They were 0.91 and 0.93 eV off (root mean square). Half of the valence offsets were within 0.38 eV, but 19 missed by over 1 eV, and the worst by 3.9 eV. Sorted afterwards, those with a face that is said to be made neutral by a partly filled plane, or with a warning of a field, did no better than predicting no change, and those with a gap of over 6 eV were about 1.2 eV off. The work and the dipole are unchecked. About a fifth of the library was added after this comparison: most of its magnets, ordered alloys and semimetals, every crystal of over 24 atoms, and those with Pr, Nd or a noble gas.", "properties": {"valence offset": {"bar": "missed, with a mean error in a change of 0.92 eV, against a bar of 0.35 and 1.76 for predicting no change", "least_change_taken_as_resolved": "0.95 eV"}, "conduction offset": {"bar": "missed, with a mean error in a change of 0.70 eV, against a bar of 0.35 and 1.42 for predicting no change", "least_change_taken_as_resolved": "0.95 eV"}}}, "warnings": ["Nothing tests how far the two crystals would react in time, or whether this interface could be grown. Other faces, endings or oxygen contents can give very different values."], "substrate": {"formula": "K2Se3", "space_group": "Cmc2_1", "lattice_lengths_A": [7.626, 10.361, 7.578], "face": "(110)", "cells_in_the_ending": 1, "outer_planes_before_relaxing": "KSe, Se at 1.3 Å, KSe at 2.0 Å", "on_the_relaxed_bare_face": "each element's outermost atom lies at a depth of 0.0 Å for Se and 0.2 Å for K", "hse06_gap_eV": 1.48, "r2scan_rvv10_gap_without_spin_orbit_coupling_eV": 0.92, "spin_orbit_coupling_included": true, "bare_ionisation_energy_eV": 4.68, "bare_electron_affinity_eV": 3.2}, "film": {"formula": "ZnS", "space_group": "P6_3mc", "lattice_lengths_A": [3.796, 3.796, 12.425], "face": "(10-10)", "cells_in_the_ending": 1, "outer_planes_before_relaxing": "ZnS, Zn₂S₂ at 1.1 Å, ZnS at 2.2 Å", "on_the_relaxed_bare_face": "each element's outermost atom lies at a depth of 0.0 Å for S and 0.7 Å for Zn", "note": "The lattice lengths are the unstrained crystal's, and the bare levels the strained film's.", "hse06_gap_eV": 3.44, "r2scan_rvv10_gap_without_spin_orbit_coupling_eV": 2.73, "spin_orbit_coupling_included": true, "bare_ionisation_energy_eV": 6.83, "bare_electron_affinity_eV": 3.38}, "fit": "2 cells of ZnS(10-10) on 2 of K₂Se₃(110), with [1-210] along [001], in 97.5 Å² and 176 atoms; the film is strained by +3.5% and −0.2% in the plane and −1.1% along its normal", "values": {"valence_offset_eV": -1.15, "conduction_offset_eV": 0.81, "work_of_separation_J_per_m2": 0.33, "shortest_distance_across_A": 2.45, "interface_dipole_eV": 0.99, "alignment": "straddling (type I), with the lower conduction edge in K₂Se₃ and the higher valence edge in K₂Se₃"}, "standard_errors": {}, "definitions": {"valence_offset_eV": "The film's valence edge less the substrate's.", "conduction_offset_eV": "The film's conduction edge less the substrate's.", "work_of_separation_J_per_m2": "The energy to part the interface into two relaxed slabs, with the film still strained.", "shortest_distance_across_A": "The shortest distance between an atom of the substrate and one of the film.", "interface_dipole_eV": "How far joining raises the film's levels against the substrate's, from where a common vacuum level puts them."}, "search": ["the learned potential PET-MAD, with D3's dispersion, relaxed 32 placings, and has a work of separation of 0.38 J/m² for this one", "K₂Se₃ ends, before relaxing and in one cell of its face, in KSe, Se at 1.3 Å, KSe at 2.0 Å", "ZnS ends, before relaxing and in one cell of its face, in ZnS, Zn₂S₂ at 1.1 Å, ZnS at 2.2 Å", "this ZnS is the 4H polytype, with four planes of anions to a repeat"], "other_endings": [], "bonding": "shortest distance across 2.45 Å (Zn–Se, the film's atom first); contacts within 1.17 times their covalent radii and 0.7 Å of both atoms' shortest: Zn–Se 1.0 per nm² at 2.45 Å, S–K 3.1 per nm² at 3.14–3.42 Å, Zn–K 2.1 per nm² at 3.24–3.70 Å", "structure": {"cell_A": [[0.0, 7.578, 0.0], [-12.864, 0.0, 0.0], [0.0, 0.0, 57.6]], "symbols": "K Se Se K Se Se K Se Se K K Se Se K Se Se K Se Se K K Se Se K Se Se K Se Se K K Se Se K Se Se K Se Se K K Se Se K Se Se K Se Se K K Se Se K Se Se K Se Se K K Se Se K Se Se K Se Se K K Se Se K Se Se K Se Se K Zn S Zn Zn S S Zn S Zn S Zn Zn S S Zn S Zn S Zn Zn S S Zn S Zn S Zn Zn S S Zn S Zn S Zn Zn S S Zn S Zn S Zn Zn S S Zn S Zn S Zn Zn S S Zn S Zn S Zn Zn S S Zn S Zn S Zn Zn S S Zn S Zn S Zn Zn S S Zn S Zn S Zn Zn S S Zn S Zn S Zn Zn S S Zn S", "substrate_atoms": 80, "positions_from_the_learned_potential_A": [[-0.84, 0.12, 7.01], [-4.03, 0.72, 6.78], [-5.18, 2.32, 8.09], [-4.38, 5.76, 8.9], [-1.11, 4.9, 8.86], [-5.89, 1.14, 10.03], [-2.64, 2.06, 10.04], [-1.7, 6.29, 10.72], [-3.26, 4.92, 11.94], [-6.43, 3.77, 12.03], [-5.04, 7.56, 13.04], [-1.78, 1.13, 13.13], [-3.32, 2.54, 14.31], [-2.39, 5.9, 15.0], [-5.56, 4.92, 15.08], [-4.0, 1.13, 16.13], [-0.74, 2.11, 16.21], [-6.24, 6.33, 16.9], [-1.34, 4.92, 18.09], [-4.52, 3.77, 18.17], [-3.13, 7.56, 19.19], [-6.31, 1.13, 19.27], [-1.41, 2.54, 20.46], [-0.48, 5.9, 21.14], [-3.65, 4.92, 21.22], [-2.09, 1.13, 22.27], [-5.26, 2.11, 22.36], [-4.33, 6.33, 23.04], [-5.86, 4.92, 24.23], [-2.6, 3.77, 24.31], [-1.25, 7.55, 25.36], [-4.36, 1.18, 25.45], [-5.92, 2.65, 26.59], [-5.07, 6.01, 27.4], [-1.94, 5.04, 27.64], [-0.26, 1.09, 28.57], [-3.4, 2.04, 28.59], [-2.56, 6.26, 29.58], [-3.99, 4.69, 30.79], [-0.29, 4.0, 30.12], [-7.27, 0.12, 7.01], [-10.46, 0.72, 6.78], [-11.61, 2.32, 8.09], [-10.81, 5.76, 8.9], [-7.55, 4.9, 8.86], [-12.33, 1.14, 10.03], [-9.07, 2.06, 10.04], [-8.13, 6.29, 10.72], [-9.69, 4.92, 11.94], [-12.86, 3.77, 12.03], [-11.48, 7.56, 13.04], [-8.22, 1.13, 13.13], [-9.75, 2.54, 14.31], [-8.82, 5.9, 15.0], [-11.99, 4.92, 15.08], [-10.43, 1.13, 16.13], [-7.17, 2.11, 16.21], [-12.67, 6.33, 16.9], [-7.78, 4.92, 18.09], [-10.95, 3.77, 18.17], [-9.56, 7.56, 19.19], [-12.74, 1.13, 19.27], [-7.84, 2.54, 20.46], [-6.91, 5.9, 21.14], [-10.08, 4.92, 21.22], [-8.52, 1.13, 22.27], [-11.69, 2.11, 22.36], [-10.76, 6.33, 23.04], [-12.3, 4.92, 24.23], [-9.04, 3.77, 24.31], [-7.6, 0.13, 25.27], [-10.92, 1.15, 25.5], [-12.5, 2.49, 26.73], [-11.36, 5.81, 27.26], [-8.06, 5.03, 26.99], [-6.59, 1.28, 28.42], [-9.88, 1.61, 28.73], [-8.58, 6.06, 29.03], [-10.02, 4.54, 30.07], [-7.1, 3.55, 30.8], [-6.69, 1.38, 50.16], [-4.63, 1.39, 50.82], [-3.77, 7.07, 49.79], [-10.11, 7.07, 49.09], [-1.47, 7.07, 49.76], [-7.9, 7.07, 49.64], [-0.98, 5.17, 48.65], [-11.2, 5.17, 48.57], [-7.01, 7.07, 47.37], [-4.7, 7.07, 47.49], [-3.9, 1.39, 46.38], [-10.35, 1.39, 46.35], [-1.54, 1.38, 46.37], [-7.97, 1.38, 46.4], [-0.71, 7.06, 45.31], [-11.2, 7.07, 45.31], [-7.14, 1.38, 44.21], [-4.76, 1.39, 44.21], [-3.92, 7.08, 43.13], [-10.35, 7.08, 43.13], [-1.55, 7.06, 43.13], [-7.98, 7.06, 43.13], [-0.71, 5.17, 42.05], [-11.2, 5.18, 42.06], [-7.14, 7.06, 40.96], [-4.76, 7.07, 40.96], [-3.92, 1.39, 39.88], [-10.35, 1.39, 39.88], [-1.55, 1.38, 39.88], [-7.98, 1.38, 39.88], [-0.71, 7.06, 38.8], [-11.2, 7.07, 38.8], [-7.14, 1.38, 37.71], [-4.76, 1.39, 37.7], [-3.96, 7.05, 36.6], [-10.3, 7.05, 36.65], [-1.58, 7.07, 36.65], [-7.95, 7.07, 36.61], [-0.6, 5.21, 35.7], [-11.15, 5.19, 35.54], [-7.27, 7.1, 34.34], [-4.78, 6.99, 34.37], [-3.82, 1.38, 33.92], [-10.23, 1.33, 33.41], [-1.58, 1.34, 33.4], [-7.93, 1.42, 33.23], [-0.31, 7.06, 32.84], [-11.1, 7.13, 32.21], [-6.69, 5.17, 50.16], [-4.63, 5.18, 50.82], [-3.77, 3.28, 49.79], [-10.11, 3.28, 49.09], [-1.47, 3.28, 49.76], [-7.9, 3.28, 49.64], [-0.98, 1.38, 48.65], [-11.2, 1.38, 48.57], [-7.01, 3.28, 47.37], [-4.7, 3.28, 47.49], [-3.9, 5.17, 46.38], [-10.35, 5.18, 46.35], [-1.54, 5.17, 46.37], [-7.97, 5.17, 46.4], [-0.71, 3.27, 45.31], [-11.2, 3.28, 45.31], [-7.14, 5.16, 44.21], [-4.76, 5.18, 44.21], [-3.92, 3.29, 43.13], [-10.35, 3.29, 43.13], [-1.55, 3.27, 43.13], [-7.98, 3.27, 43.13], [-0.71, 1.38, 42.05], [-11.2, 1.39, 42.06], [-7.14, 3.27, 40.96], [-4.76, 3.28, 40.96], [-3.92, 5.18, 39.88], [-10.35, 5.18, 39.88], [-1.55, 5.17, 39.88], [-7.98, 5.17, 39.88], [-0.71, 3.27, 38.8], [-11.2, 3.28, 38.8], [-7.14, 5.16, 37.71], [-4.76, 5.18, 37.7], [-3.93, 3.3, 36.62], [-10.34, 3.3, 36.63], [-1.55, 3.28, 36.62], [-7.97, 3.27, 36.65], [-0.62, 1.35, 35.68], [-11.16, 1.37, 35.6], [-7.32, 3.29, 34.41], [-4.78, 3.35, 34.39], [-3.85, 5.17, 33.2], [-10.24, 5.2, 33.22], [-1.5, 5.22, 33.49], [-7.93, 5.19, 33.29], [-0.4, 3.26, 33.26], [-11.23, 3.21, 32.47]], "relaxed_positions_A": [[-0.84, 0.12, 7.01], [-4.03, 0.72, 6.78], [-5.18, 2.32, 8.09], [-4.38, 5.76, 8.9], [-1.11, 4.9, 8.86], [-5.89, 1.14, 10.03], [-2.64, 2.06, 10.04], [-1.7, 6.29, 10.72], [-3.26, 4.92, 11.94], [-6.43, 3.77, 12.03], [-5.04, 7.56, 13.04], [-1.78, 1.13, 13.13], [-3.32, 2.54, 14.31], [-2.39, 5.9, 15.0], [-5.56, 4.92, 15.08], [-4.0, 1.13, 16.13], [-0.74, 2.11, 16.21], [-6.24, 6.33, 16.9], [-1.34, 4.92, 18.09], [-4.52, 3.77, 18.17], [-3.13, 7.56, 19.19], [-6.31, 1.13, 19.27], [-1.41, 2.54, 20.46], [-0.48, 5.9, 21.14], [-3.65, 4.92, 21.22], [-2.09, 1.13, 22.27], [-5.26, 2.11, 22.36], [-4.33, 6.33, 23.04], [-5.86, 4.92, 24.23], [-2.6, 3.77, 24.31], [-1.25, 7.54, 25.36], [-4.34, 1.18, 25.47], [-5.92, 2.65, 26.59], [-5.08, 6.01, 27.39], [-1.95, 5.03, 27.64], [-0.24, 1.05, 28.57], [-3.4, 2.05, 28.55], [-2.53, 6.3, 29.55], [-3.95, 4.71, 30.77], [-0.27, 4.0, 30.11], [-7.27, 0.12, 7.01], [-10.46, 0.72, 6.78], [-11.61, 2.32, 8.09], [-10.81, 5.76, 8.9], [-7.55, 4.9, 8.86], [-12.33, 1.14, 10.03], [-9.07, 2.06, 10.04], [-8.13, 6.29, 10.72], [-9.69, 4.92, 11.94], [-12.86, 3.77, 12.03], [-11.48, 7.56, 13.04], [-8.22, 1.13, 13.13], [-9.75, 2.54, 14.31], [-8.82, 5.9, 15.0], [-11.99, 4.92, 15.08], [-10.43, 1.13, 16.13], [-7.17, 2.11, 16.21], [-12.67, 6.33, 16.9], [-7.78, 4.92, 18.09], [-10.95, 3.77, 18.17], [-9.56, 7.56, 19.19], [-12.74, 1.13, 19.27], [-7.84, 2.54, 20.46], [-6.91, 5.9, 21.14], [-10.08, 4.92, 21.22], [-8.52, 1.13, 22.27], [-11.69, 2.11, 22.36], [-10.76, 6.33, 23.04], [-12.3, 4.92, 24.23], [-9.04, 3.77, 24.31], [-7.57, 0.12, 25.28], [-10.92, 1.14, 25.51], [-12.49, 2.47, 26.73], [-11.34, 5.82, 27.28], [-8.08, 5.0, 26.99], [-6.57, 1.25, 28.42], [-9.84, 1.63, 28.71], [-8.58, 6.09, 29.02], [-10.0, 4.54, 30.07], [-7.08, 3.58, 30.74], [-6.69, 1.38, 50.17], [-4.63, 1.39, 50.83], [-3.77, 7.07, 49.8], [-10.1, 7.07, 49.09], [-1.47, 7.07, 49.77], [-7.9, 7.07, 49.65], [-0.98, 5.17, 48.66], [-11.2, 5.17, 48.58], [-7.01, 7.07, 47.38], [-4.7, 7.07, 47.5], [-3.9, 1.38, 46.39], [-10.35, 1.39, 46.36], [-1.53, 1.38, 46.38], [-7.97, 1.38, 46.41], [-0.71, 7.06, 45.32], [-11.2, 7.07, 45.32], [-7.14, 1.38, 44.22], [-4.76, 1.39, 44.22], [-3.92, 7.08, 43.14], [-10.35, 7.07, 43.14], [-1.55, 7.06, 43.14], [-7.98, 7.06, 43.14], [-0.71, 5.17, 42.06], [-11.2, 5.18, 42.07], [-7.14, 7.06, 40.97], [-4.76, 7.07, 40.96], [-3.92, 1.39, 39.89], [-10.35, 1.39, 39.89], [-1.55, 1.38, 39.89], [-7.98, 1.38, 39.89], [-0.71, 7.06, 38.81], [-11.2, 7.07, 38.81], [-7.14, 1.38, 37.71], [-4.76, 1.39, 37.71], [-3.97, 7.05, 36.6], [-10.3, 7.04, 36.65], [-1.59, 7.07, 36.66], [-7.94, 7.07, 36.62], [-0.58, 5.21, 35.71], [-11.14, 5.19, 35.53], [-7.27, 7.1, 34.35], [-4.78, 6.98, 34.37], [-3.82, 1.38, 33.91], [-10.23, 1.33, 33.4], [-1.58, 1.33, 33.42], [-7.93, 1.41, 33.24], [-0.31, 7.07, 32.86], [-11.1, 7.13, 32.21], [-6.69, 5.17, 50.17], [-4.63, 5.18, 50.83], [-3.77, 3.28, 49.8], [-10.1, 3.28, 49.09], [-1.47, 3.28, 49.77], [-7.9, 3.28, 49.65], [-0.98, 1.38, 48.66], [-11.2, 1.38, 48.58], [-7.01, 3.28, 47.38], [-4.7, 3.28, 47.5], [-3.9, 5.17, 46.39], [-10.35, 5.18, 46.36], [-1.53, 5.17, 46.38], [-7.97, 5.17, 46.41], [-0.71, 3.27, 45.32], [-11.2, 3.28, 45.32], [-7.14, 5.16, 44.22], [-4.76, 5.18, 44.22], [-3.92, 3.29, 43.14], [-10.35, 3.29, 43.14], [-1.55, 3.27, 43.14], [-7.98, 3.27, 43.14], [-0.71, 1.38, 42.06], [-11.2, 1.39, 42.07], [-7.14, 3.27, 40.97], [-4.76, 3.28, 40.96], [-3.92, 5.18, 39.89], [-10.35, 5.18, 39.89], [-1.55, 5.17, 39.89], [-7.98, 5.17, 39.89], [-0.71, 3.27, 38.81], [-11.2, 3.28, 38.81], [-7.14, 5.16, 37.71], [-4.76, 5.18, 37.71], [-3.95, 3.3, 36.61], [-10.34, 3.3, 36.63], [-1.56, 3.28, 36.63], [-7.98, 3.27, 36.66], [-0.62, 1.35, 35.69], [-11.16, 1.36, 35.61], [-7.33, 3.28, 34.42], [-4.78, 3.34, 34.39], [-3.84, 5.16, 33.18], [-10.22, 5.19, 33.15], [-1.49, 5.22, 33.5], [-7.92, 5.18, 33.3], [-0.39, 3.26, 33.27], [-11.23, 3.2, 32.48]], "largest_force_eV_per_A": 0.042}, "run_times": ["structure search with the learned potential PET-MAD and D3 (176 atoms): 279 s on 16 vCPUs (AMD EPYC).", "r²SCAN+rVV10 potentials and edges of a bulk crystal in our DFT code, 2 runs (8 to 10 atoms): 7 to 14 s each on 16 vCPUs (AMD EPYC).", "HSE06 band edges of a bulk crystal in our DFT code, 2 runs (8 to 10 atoms): 18 to 20 s each on 16 vCPUs (AMD EPYC, Intel Xeon).", "r²SCAN+rVV10 relaxation of a slab in our DFT code, 3 runs (80 to 176 atoms): 74 to 279 s each on 16 vCPUs (Intel Xeon).", "r²SCAN+rVV10 single point of a slab in our DFT code, 3 runs (80 to 176 atoms): 60 to 468 s each on 16 vCPUs (Intel Xeon)."]}